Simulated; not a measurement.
{"subject": "Diffusion of N as an interstitial along the coincidence interface of Al3Sc(111) with Ru(0001)", "series": ["Interstitials diffusing along the coincidence interface of Al3Sc(111) with Ru(0001), in which the moving element changes", "Diffusion of N as an interstitial along interfaces of Al3Sc (L12), in which the liner or cap changes"], "method": "Plane-wave PAW r²SCAN, at a cutoff of 510 eV, with no spin–orbit coupling, zero-point energy, tunnelling or entropy. The periodic cell has 124 sites and one defect, 10.0 Å from its images. Its size is fixed, as are the atoms at its second interface, 14.1 Å away through the Al3Sc and 8.4 Å on the other side. The perfect crystal's cell has 108 sites, and meshes that are about as dense. A learned potential proposed the defect's forms and the hops between them, some of several atoms at once, from 4.5 Å into the Al3Sc, where heights are negative, to 1.0 Å beyond the interface. The guest wasn't tried on the sites of the Ru or inside that, where it may lie lower. An optimiser of ours then relaxed on r²SCAN's forces the forms that might be lowest, and the forms and saddles of the lowest routes, aiming at 0.03 eV/Å, on 4 k-points and with a Gaussian smearing of 0.25 eV. Those runs had no spin. Hops in which atoms pass from site to site in a ring round the cell, or that take an antisite about half its width from the rest of the defect, were left out. Each relaxed hop was traced from end to end, in steps that move no atom by more than about 1 Å, so a short one may have no points but its ends and its top. No frequencies were calculated. Each energy is a single point on 27 k-points, with a search for lower electronic states, extrapolated from a smearing of 0.15 eV. There the program solves a few k-points and interpolates to the rest, and the search's trials take a coarser mesh. The other methods are such single points on r²SCAN's deciding structures, on 27 k-points, scaled to their own volume of Al3Sc: PBEsol (480 eV, lengths × 0.9961) and RPBE (480 eV, lengths × 1.0128). Lengths, charges and moments are r²SCAN's. A route is a chain of hops that carries N on without end, at least partly along the named direction, and its migration barrier is its highest point over that defect's lowest form. Each migration barrier counts from the lowest state in its own cell, so where the interface binds the mover it can have a higher one than the crystal and still carry more.", "known_errors": "In random cases without a gap, a second search, twice as hard and on another potential, changed the easiest direction's value by 0.03 eV on average (2% of the mean value), and by over 0.1 eV in 4 of 32, and the other direction's by 0.02 eV on average (1% of the mean value), and by over 0.1 eV in 3 of 32. In tests, mostly of metals' grain boundaries, a new search in a cell of about twice the area changed the easiest direction's value by 0.15 eV on average (8% of the mean value), and by over 0.1 eV in 7 of 12, and the other direction's by 0.13 eV on average (6% of the mean value), and by over 0.1 eV in 3 of 11. One ordered boundary or interface at 0 K isn't a real one, which is more disordered and has many routes.", "lab_check": "This sort missed its lab check, of activation energies along wires' interfaces. Differences between liners or caps were off by 0.39 eV, or 128% of their measured size. Real liners and caps are often amorphous, and ours are crystals.", "clean_interface": {"method": "r²SCAN", "surface_cells_of_wire_and_partner": [3, 13], "angle_between_their_shortest_lattice_vectors_deg": 16.1, "wire_strain_percent": 0, "partner_principal_strains_percent": [2.7, 2.7], "wire_thickness_A": 14.1, "partner_thickness_A": 8.5, "wire_atoms_in_a_full_layer": 12, "wire_atoms_added_at_the_interface": 0, "wires_outer_layers": [{"atoms": 12, "spacing_from_the_partners_first_layer_A": 2.17}], "pairs_across_the_interface": {"Al-Ru": {"shortest_A": 2.42, "within_3.2_A": {"pairs_per_nm2": 31.1, "mean_A": 2.71}}, "Sc-Ru": {"shortest_A": 2.45, "within_3.79_A": {"pairs_per_nm2": 15.0, "mean_A": 3.11}}}, "work_of_separation_J_m2": 3.97, "work_of_parting_one_layer_within_the_wire_J_m2": 2.54, "found_by": "learned potentials' searches over translations and the number of the wire's formula units, with the lowest forms relaxed in r²SCAN. The orientation and termination were chosen, and the interface was kept sharp."}, "in_the_perfect_crystal": [{"defect": "N as an interstitial", "searched": {"PET-MAD": {"starts": 25, "forms": 2, "paths": 14}, "r²SCAN": {"forms": 2, "paths": 2}}, "forms": [{"form": "A", "N": {"neighbours_A": {"Al": [2.02, 2.02, 2.02, 2.02], "Sc": [2.16, 2.16]}, "next_atom_beyond_those_A": 3.56, "Voronoi_volume_A3": 8.8, "Bader_charge_e": -2.69}, "over_the_lowest_form_eV": {"r²SCAN": 0.0}}, {"form": "B", "N": {"neighbours_A": {"Al": [1.83, 1.83, 1.84], "Sc": [2.06]}, "next_atom_beyond_those_A": 3.17, "Voronoi_volume_A3": 10.4, "Bader_charge_e": -2.44}, "over_the_lowest_form_eV": {"r²SCAN": 0.7}}], "main_hops": [{"hop": 1, "between_forms": ["B", "B"], "atoms_that_move_A": [["N", 1.68]], "N_at_the_top": {"neighbours_A": {"Al": [1.81, 1.81]}, "next_atom_beyond_those_A": 2.07, "Voronoi_volume_A3": 9.7, "Bader_charge_e": -2.6}, "top_over_its_two_ends_eV": {"r²SCAN": [0.22, 0.22]}, "top_over_the_lowest_form_eV": {"r²SCAN": 0.92}}, {"hop": 2, "between_forms": ["A", "B"], "atoms_that_move_A": [["N", 1.89]], "N_at_the_top": {"neighbours_A": {"Al": [1.79, 1.79]}, "next_atom_beyond_those_A": 2.12, "Voronoi_volume_A3": 10.3, "Bader_charge_e": -2.35}, "top_over_its_two_ends_eV": {"r²SCAN": [1.06, 0.36]}, "top_over_the_lowest_form_eV": {"r²SCAN": 1.06}}], "lowest_route_in_any_direction": {"hops_in_a_repeat": 3, "repeat_A": 4.09, "highest_hop": 2, "migration_barrier_eV": {"r²SCAN": 1.06, "PBEsol": 1.1, "RPBE": 0.9}}}], "at_the_interface": [{"defect": "N as an interstitial", "searched": {"PET-MAD": {"starts": 117, "forms": 33, "paths": 341}, "r²SCAN": {"forms": 8, "paths": 9, "further_tops_looked_at": 27}}, "forms": [{"form": "A", "N": {"height_A": -2.32, "neighbours_A": {"Al": [1.98, 2.0, 2.02, 2.08], "Sc": [2.16, 2.22]}, "next_atom_beyond_those_A": 3.51, "Voronoi_volume_A3": 8.9, "Bader_charge_e": -2.65}, "over_the_lowest_form_eV": {"r²SCAN": 0.0}}, {"form": "B", "N": {"height_A": -2.37, "neighbours_A": {"Al": [1.98, 2.01, 2.09, 2.09], "Sc": [2.12, 2.15]}, "next_atom_beyond_those_A": 3.4, "Voronoi_volume_A3": 8.9, "Bader_charge_e": -2.59}, "over_the_lowest_form_eV": {"r²SCAN": 0.07}}, {"form": "C", "N": {"height_A": -2.35, "neighbours_A": {"Al": [1.97, 2.0, 2.03, 2.15], "Sc": [2.14, 2.16]}, "next_atom_beyond_those_A": 3.49, "Voronoi_volume_A3": 9.0, "Bader_charge_e": -2.64}, "over_the_lowest_form_eV": {"r²SCAN": 0.24}}, {"form": "D", "N": {"height_A": -2.49, "neighbours_A": {"Al": [1.84, 1.86, 1.96], "Sc": [2.2, 2.3]}, "next_atom_beyond_those_A": 3.27, "Voronoi_volume_A3": 10.4}, "atoms_between_sites": ["Al", "N", "Sc"], "host_atoms_well_off_their_sites": 1, "over_the_lowest_form_eV": {"r²SCAN": 0.61}}, {"form": "E", "N": {"height_A": -2.03, "neighbours_A": {"Al": [1.84, 1.84, 1.95], "Sc": [2.15]}, "next_atom_beyond_those_A": 2.6, "Voronoi_volume_A3": 10.2}, "over_the_lowest_form_eV": {"r²SCAN": 0.68}}, {"form": "F", "N": {"height_A": -2.51, "neighbours_A": {"Al": [1.82, 1.85, 1.97], "Sc": [2.17]}, "next_atom_beyond_those_A": 2.63, "Voronoi_volume_A3": 10.5, "Bader_charge_e": -2.44}, "over_the_lowest_form_eV": {"r²SCAN": 0.76}}, {"form": "G", "N": {"height_A": -2.08, "neighbours_A": {"Al": [1.81, 1.83, 1.96], "Sc": [2.11]}, "next_atom_beyond_those_A": 2.61, "Voronoi_volume_A3": 10.0}, "over_the_lowest_form_eV": {"r²SCAN": 0.82}}], "main_hops": [{"hop": 1, "between_forms": ["G", "D"], "atoms_that_move_A": [["N", 1.91], ["Sc", 0.86], ["Al", 0.85]], "N_at_the_top": {"height_A": -2.0, "neighbours_A": {"Al": [1.83, 1.83, 1.87], "Sc": [2.05]}, "next_atom_beyond_those_A": 3.07, "Voronoi_volume_A3": 10.5, "Bader_charge_e": -2.43}, "top_over_its_two_ends_eV": {"r²SCAN": [0.13, 0.34]}, "top_over_the_lowest_form_eV": {"r²SCAN": 0.95}}, {"hop": 2, "between_forms": ["G", "B"], "atoms_that_move_A": [["N", 1.65]], "N_at_the_top": {"height_A": -2.29, "neighbours_A": {"Al": [1.82, 1.83], "Sc": [2.1, 2.11]}, "next_atom_beyond_those_A": 2.83, "Voronoi_volume_A3": 10.5}, "top_over_its_two_ends_eV": {"r²SCAN": [0.2, 0.94]}, "top_over_the_lowest_form_eV": {"r²SCAN": 1.02}}, {"hop": 3, "between_forms": ["F", "C"], "atoms_that_move_A": [["N", 1.59]], "N_at_the_top": {"height_A": -2.35, "neighbours_A": {"Al": [1.81, 1.84], "Sc": [2.12, 2.21]}, "next_atom_beyond_those_A": 2.64, "Voronoi_volume_A3": 10.7, "Bader_charge_e": -2.29}, "top_over_its_two_ends_eV": {"r²SCAN": [0.28, 0.79]}, "top_over_the_lowest_form_eV": {"r²SCAN": 1.03}}, {"hop": 4, "between_forms": ["D", "E"], "atoms_that_move_A": [["N", 1.88], ["Al", 0.92], ["Sc", 0.87]], "N_at_the_top": {"height_A": -2.0, "neighbours_A": {"Al": [1.82, 1.83, 1.92], "Sc": [2.07]}, "next_atom_beyond_those_A": 2.95, "Voronoi_volume_A3": 10.3, "Bader_charge_e": -2.42}, "top_over_its_two_ends_eV": {"r²SCAN": [0.44, 0.37]}, "top_over_the_lowest_form_eV": {"r²SCAN": 1.05}}], "lowest_route_along_[10-1]": {"hops_in_a_repeat": 8, "repeat_A": {"[10-1]": 8.67, "[-12-1]": 5.01}, "highest_hop": 4, "migration_barrier_eV": {"r²SCAN": 1.05, "PBEsol": 1.09, "RPBE": 0.9}}, "lowest_route_along_[-12-1]": {"hops_in_a_repeat": 8, "repeat_A": {"[10-1]": 8.67, "[-12-1]": 5.01}, "highest_hop": 4, "migration_barrier_eV": {"r²SCAN": 1.05, "PBEsol": 1.09, "RPBE": 0.9}}}], "result": {"in the perfect crystal": {"migration_barrier_eV": {"r²SCAN": 1.06, "PBEsol": 1.1, "RPBE": 0.9}}, "along [10-1]": {"migration_barrier_eV": {"r²SCAN": 1.05, "PBEsol": 1.09, "RPBE": 0.9}}, "along [-12-1]": {"migration_barrier_eV": {"r²SCAN": 1.05, "PBEsol": 1.09, "RPBE": 0.9}}, "segregation_energy_eV_negative_if_bound": {"r²SCAN": -0.69, "PBEsol": -0.62, "RPBE": -0.59}, "easiest_top_over_the_lowest_state_in_the_perfect_crystal_eV": {"r²SCAN": 0.37, "PBEsol": 0.47, "RPBE": 0.31}, "easiest_direction_less_the_perfect_crystal_eV": {"r²SCAN": -0.01, "PBEsol": -0.01, "RPBE": 0.0}, "agreement": "In r²SCAN, PBEsol and RPBE the difference is within 0.05 eV of zero.", "with_the_segregation_energy_counted": {"about": "That difference plus the segregation energy is the change in the activation energy of the flux that this defect carries, while it's dilute and in equilibrium with the perfect crystal. A strongly bound one soon fills its sites, and then gains less. Another defect may carry more.", "easiest_direction_less_the_perfect_crystal_eV": {"r²SCAN": -0.7, "PBEsol": -0.62, "RPBE": -0.59}, "agreement": "The methods agree on the sign. In r²SCAN, PBEsol and RPBE that flux has a lower activation energy along the interface. They span 0.11 eV, or 16% of the largest."}, "log10_rates": {"about": "The common logarithm of (kT/h) exp(−E/kT), per second, with that migration barrier as E. The prefactor is assumed, and entropies and correlation are left out, so it may be off by a few powers of ten. It's for a defect that is already there.", "at_100_C": {"easiest direction": {"r²SCAN": -1.3, "PBEsol": -1.8, "RPBE": 0.7, "spread": 2.5}, "perfect crystal": {"r²SCAN": -1.4, "PBEsol": -2.0, "RPBE": 0.7, "spread": 2.7}}, "at_400_C": {"easiest direction": {"r²SCAN": 5.3, "PBEsol": 5.0, "RPBE": 6.4, "spread": 1.4}, "perfect crystal": {"r²SCAN": 5.2, "PBEsol": 4.9, "RPBE": 6.4, "spread": 1.5}}}}, "structures": {"of": "N as an interstitial, at the interface, relaxed in r²SCAN", "cell_A": [[8.6688, 5.0049, 0.0], [-8.6688, 5.0049, 0.0], [0.0, 0.0, 22.5399]], "interface_at_z_A": 11.27, "symbols": "Sc Al Al Al Sc Al Al Al Sc Al Al Al Ru Ru Ru Ru Ru Ru Ru Ru Ru Ru Ru Ru Ru Sc Al Al Al Sc Al Al Al Sc Al Al Al Sc Al Al Al Sc Al Al Al Sc Al Al Al Sc Al Al Al Sc Al Al Al Sc Al Al Al Sc Al Al Al Sc Al Al Al Sc Al Al Al Sc Al Al Al Sc Al Al Al Sc Al Al Al Ru Ru Ru Ru Ru Ru Ru Ru Ru Ru Ru Ru Ru Ru Ru Ru Ru Ru Ru Ru Ru Ru Ru Ru Ru Ru Ru Ru Ru Ru Ru Ru Ru Ru Ru Ru Ru Ru Ru N", "lowest_form_A": [[7.65, 5.26, 20.9], [0.63, 2.82, 20.7], [1.9, 0.29, 20.7], [6.41, -2.28, 20.7], [4.94, 0.14, 20.9], [6.25, 2.61, 20.84], [7.94, 0.26, 20.84], [3.46, 2.65, 20.7], [2.06, 5.36, 20.9], [3.43, 7.84, 20.7], [4.82, 5.2, 20.7], [0.46, 7.9, 20.84], [0.11, 9.89, 18.63], [6.02, 5.8, 18.59], [6.72, 3.17, 18.53], [3.34, 6.51, 18.59], [3.98, 3.91, 18.59], [4.71, 1.31, 18.63], [0.72, 7.21, 18.53], [1.17, 4.57, 18.63], [2.0, 1.92, 18.66], [2.73, -0.8, 18.59], [7.22, 0.38, 18.53], [7.95, -2.36, 18.59], [5.3, -1.54, 18.59], [1.99, 8.59, 0.65], [3.42, 1.06, 0.64], [4.87, -1.46, 0.66], [0.54, 1.07, 0.64], [7.77, -1.46, 0.66], [0.53, 6.09, 0.68], [1.98, 3.56, 0.64], [6.34, 1.06, 0.68], [4.84, 3.56, 0.66], [6.29, 6.07, 0.67], [7.74, 3.55, 0.68], [3.44, 6.09, 0.67], [4.85, 6.89, 3.02], [6.31, -0.62, 3.03], [7.75, -3.12, 3.02], [3.41, -0.62, 3.02], [1.97, 1.88, 3.0], [3.41, 4.38, 3.03], [4.85, 1.89, 3.03], [0.52, 4.38, 3.02], [7.74, 1.89, 3.02], [0.52, 9.39, 3.02], [1.96, 6.9, 3.03], [6.29, 4.38, 3.04], [7.73, 5.22, 5.42], [0.52, 2.7, 5.36], [1.96, 0.19, 5.39], [6.29, -2.3, 5.37], [4.84, 0.19, 5.41], [6.27, 2.72, 5.39], [7.73, 0.2, 5.36], [3.41, 2.7, 5.39], [1.94, 5.2, 5.39], [3.4, 7.68, 5.38], [4.83, 5.22, 5.39], [0.52, 7.72, 5.38], [1.93, 8.49, 7.77], [3.39, 1.0, 7.79], [4.8, -1.5, 7.76], [0.48, 1.02, 7.75], [7.77, -1.43, 7.7], [0.5, 6.02, 7.74], [1.98, 3.53, 7.75], [6.23, 1.01, 7.75], [4.87, 3.53, 7.78], [6.29, 6.05, 7.8], [7.74, 3.53, 7.77], [3.35, 5.98, 7.72], [4.64, 6.7, 10.13], [6.01, -0.64, 10.17], [7.62, -2.84, 10.21], [3.1, -0.76, 10.25], [1.85, 1.84, 10.06], [3.56, 4.07, 10.28], [4.77, 1.7, 10.25], [0.43, 4.34, 10.26], [7.65, 1.77, 10.04], [0.47, 9.37, 10.23], [1.81, 6.62, 10.23], [6.49, 4.38, 10.2], [7.51, -3.96, 12.32], [4.94, 6.96, 12.53], [5.47, 4.28, 12.4], [2.31, 7.74, 12.37], [2.85, 5.11, 12.36], [3.53, 2.36, 12.35], [8.16, 3.44, 12.33], [0.27, 5.82, 12.33], [0.87, 3.04, 12.36], [1.61, 0.36, 12.33], [6.23, 1.56, 12.34], [6.97, -1.16, 12.35], [4.35, -0.36, 12.3], [0.04, -0.02, 14.43], [6.02, 5.75, 14.49], [6.65, 3.09, 14.43], [3.32, 6.56, 14.48], [3.95, 3.86, 14.46], [4.66, 1.19, 14.44], [0.69, 7.33, 14.42], [1.31, 4.59, 14.44], [2.0, 1.92, 14.45], [2.72, -0.74, 14.44], [7.34, 0.4, 14.42], [8.01, -2.36, 14.43], [5.37, -1.49, 14.48], [7.6, -3.89, 16.52], [4.9, 6.94, 16.52], [5.54, 4.24, 16.52], [2.24, 7.72, 16.52], [2.83, 4.99, 16.52], [3.54, 2.33, 16.53], [8.26, 3.46, 16.48], [0.2, 5.76, 16.47], [0.87, 3.05, 16.52], [1.58, 0.38, 16.52], [6.21, 1.57, 16.48], [6.9, -1.16, 16.51], [4.24, -0.33, 16.52], [-2.52, 2.69, 8.95]], "top_of_the_easiest_route_A": [[7.65, 5.26, 20.9], [0.63, 2.82, 20.7], [1.9, 0.29, 20.7], [6.41, -2.28, 20.7], [4.94, 0.14, 20.9], [6.25, 2.61, 20.84], [7.94, 0.26, 20.84], [3.46, 2.65, 20.7], [2.06, 5.36, 20.9], [3.43, 7.84, 20.7], [4.82, 5.2, 20.7], [0.46, 7.9, 20.84], [0.11, 9.89, 18.63], [6.02, 5.8, 18.59], [6.72, 3.17, 18.53], [3.34, 6.51, 18.59], [3.98, 3.91, 18.59], [4.71, 1.31, 18.63], [0.72, 7.21, 18.53], [1.17, 4.57, 18.63], [2.0, 1.92, 18.66], [2.73, -0.8, 18.59], [7.22, 0.38, 18.53], [7.95, -2.36, 18.59], [5.3, -1.54, 18.59], [2.06, 8.61, 0.64], [3.49, 1.09, 0.63], [4.95, -1.44, 0.66], [0.61, 1.09, 0.62], [7.84, -1.44, 0.65], [0.6, 6.12, 0.67], [2.06, 3.58, 0.63], [6.4, 1.08, 0.66], [4.92, 3.59, 0.65], [6.36, 6.1, 0.67], [7.81, 3.58, 0.67], [3.51, 6.11, 0.65], [4.97, 6.92, 3.0], [6.44, -0.59, 3.02], [7.87, -3.08, 3.0], [3.53, -0.58, 3.0], [2.08, 1.92, 2.99], [3.53, 4.42, 3.01], [4.97, 1.92, 3.0], [0.64, 4.42, 3.01], [7.86, 1.92, 3.01], [0.64, 9.42, 3.0], [2.08, 6.93, 3.0], [6.41, 4.41, 3.02], [7.92, 5.24, 5.35], [0.66, 2.76, 5.39], [2.12, 0.26, 5.36], [6.48, -2.25, 5.36], [5.01, 0.26, 5.35], [6.45, 2.76, 5.36], [7.91, 0.24, 5.38], [3.57, 2.76, 5.37], [2.13, 5.25, 5.38], [3.52, 7.76, 5.32], [5.02, 5.24, 5.37], [0.68, 7.75, 5.35], [2.08, 8.56, 7.69], [3.59, 1.06, 7.7], [4.96, -1.48, 7.53], [0.7, 1.11, 7.76], [7.89, -1.39, 7.79], [0.77, 6.04, 7.73], [2.17, 3.58, 7.75], [6.5, 1.13, 7.72], [5.07, 3.57, 7.75], [6.54, 6.05, 7.66], [7.94, 3.61, 7.71], [3.64, 6.07, 7.74], [5.37, 6.98, 10.01], [6.6, -0.28, 10.33], [8.16, -2.84, 10.31], [3.65, -0.7, 10.06], [2.27, 1.88, 10.08], [3.86, 4.36, 10.23], [5.1, 2.03, 10.24], [0.88, 4.47, 10.25], [8.09, 1.98, 10.01], [0.89, 9.34, 10.26], [2.38, 6.73, 10.15], [6.8, 4.51, 10.23], [7.44, -3.93, 12.36], [4.78, 6.96, 12.45], [5.47, 4.25, 12.34], [2.15, 7.78, 12.36], [2.76, 5.06, 12.3], [3.56, 2.35, 12.35], [8.16, 3.49, 12.31], [0.13, 5.74, 12.33], [0.85, 3.04, 12.37], [1.56, 0.39, 12.38], [6.23, 1.48, 12.35], [6.87, -1.29, 12.46], [4.2, -0.34, 12.42], [0.0, -0.01, 14.44], [5.95, 5.76, 14.46], [6.63, 3.09, 14.42], [3.26, 6.54, 14.46], [3.94, 3.88, 14.44], [4.64, 1.2, 14.46], [0.62, 7.3, 14.41], [1.28, 4.59, 14.44], [1.99, 1.93, 14.46], [2.66, -0.75, 14.46], [7.3, 0.35, 14.45], [8.0, -2.38, 14.48], [5.3, -1.54, 14.49], [7.57, -3.9, 16.52], [4.86, 6.92, 16.51], [5.52, 4.24, 16.51], [2.2, 7.7, 16.51], [2.82, 4.99, 16.52], [3.53, 2.34, 16.53], [8.24, 3.45, 16.47], [0.18, 5.75, 16.48], [0.87, 3.05, 16.53], [1.56, 0.39, 16.53], [6.2, 1.58, 16.48], [6.87, -1.18, 16.52], [4.22, -0.33, 16.53], [5.35, -1.1, 9.27]]}, "run_times": ["search for forms and paths on the learned potential PET-MAD (125 atoms): 1,967 s on 16 vCPUs (AMD EPYC).", "r²SCAN relaxations of forms, paths and saddles in the DFT code, 12 runs (125 atoms): 10 to 161 s each on one H100.", "force constants on the learned potential PET-MAD, from which DFT's optimiser starts, 6 runs (125 atoms): 52 to 110 s each on 8 vCPUs (AMD EPYC, Intel Xeon).", "search for forms and paths on the learned potential PET-MAD, 14 runs (109 to 125 atoms): 3 to 2,204 s each on 8 vCPUs (AMD EPYC, Intel Xeon).", "r²SCAN single point, with a search for lower electronic states, in the DFT code, 12 runs (124 to 125 atoms): 35 to 53 s each on one H100.", "PBEsol stresses of the perfect crystal, for its lattice, in the DFT code (4 atoms): 5 s on 16 vCPUs (AMD EPYC).", "PBEsol single point, with a search for lower electronic states, in the DFT code, 4 runs (124 to 125 atoms): 21 to 23 s each on one H100.", "RPBE stresses of the perfect crystal, for its lattice, in the DFT code (4 atoms): 5 s on 16 vCPUs (AMD EPYC).", "RPBE single point, with a search for lower electronic states, in the DFT code, 4 runs (124 to 125 atoms): 20 to 25 s each on one H100.", "r²SCAN relaxations of forms, paths and saddles in the DFT code, 4 runs (109 atoms): 300 to 660 s each on 8 vCPUs (Intel Xeon).", "r²SCAN single point, with a search for lower electronic states, in the DFT code, 5 runs (108 to 109 atoms): 318 to 807 s each on 8 vCPUs (AMD EPYC, Intel Xeon).", "PBEsol single point, with a search for lower electronic states, in the DFT code, 3 runs (108 to 109 atoms): 115 to 207 s each on 8 vCPUs (AMD EPYC, Intel Xeon).", "RPBE single point, with a search for lower electronic states, in the DFT code, 3 runs (108 to 109 atoms): 118 to 182 s each on 8 vCPUs (AMD EPYC, Intel Xeon)."]}